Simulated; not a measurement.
{"series": "Local modes of C_i–C_i(+1) across hosts", "what_changes": "the host", "about": "These values are gathered from the members' own records, and the series may have further members that aren't given here. A pair of members is compared in the methods that have both. The methods disagree on it if two put it in opposite orders, each by more than any stated margin, and it's otherwise too close to tell if one is within that margin. Signs are counted likewise. A percentage is null where the mean size is within the margin. Agreement between methods doesn't show that they're right.", "quantities": [{"quantity": "the harmonic wavenumber of the highest local vibrational mode of the defect's light atoms and their neighbours, in cm⁻¹", "methods_and_checks": ["Plane-wave PAW DFT in VASP, by finite displacements, in cells of 64 to 224 sites. Each method relaxes the defect itself, on one fixed lattice. A mode counts as local only outside the host's phonon bands, so a defect with none may still vibrate faster than one whose mode lies in a gap between them. Another method's value is for the mode that is highest in r²SCAN, though it may not be that method's own highest. It's r²SCAN's value times their ratio, which may be from a smaller cell or fewer k-points. A small v is a vacancy. For modes of heavier atoms, r²SCAN passed a check against 45 measured lines in semiconductors, with none in an oxide. It found no mode for one. Its harmonic values of the rest were 2.0% off on average and 9% at worst, and its changes between defects in one host were 8% off, with the right sign in 269 of the 270 that were over 3%. HSE06 was about 2% off, and PBEsol and RPBE 3 to 4% too low."], "members": [{"member": "4H-SiC", "note": "In r²SCAN it lies 76% above the host's phonon bands. The light atom with the largest share is C (64%), which is nearest to C at 1.33 Å and C at 1.39 Å.", "r²SCAN": 1681.0, "HSE06": 1713.0, "PBEsol": 1658.0, "RPBE": 1650.0}, {"member": "diamond", "note": "In r²SCAN it lies 46% above the host's phonon bands. The light atom with the largest share is C (31%), which is nearest to C at 1.33 Å and C at 1.33 Å.", "r²SCAN": 1975.0, "HSE06": 1988.0, "PBEsol": 1936.0, "RPBE": 1945.0}], "agreement": {"margin": 10.0, "all methods": {"on_each_member's_sign": {"agree": 2, "disagree": 0}, "on_each_pair's_order": {"agree": 1, "disagree": 0}}, "HSE06 against r²SCAN": {"on_each_member's_sign": {"agree": 2, "disagree": 0}, "on_each_pair's_order": {"agree": 1, "disagree": 0}, "mean_difference": 22.5, "mean_absolute_difference_as_percent_of_the_mean_size": 1.2, "mean_absolute_difference_in_changes_between_members_as_percent_of_their_mean_size": 6.5}, "PBEsol against r²SCAN": {"on_each_member's_sign": {"agree": 2, "disagree": 0}, "on_each_pair's_order": {"agree": 1, "disagree": 0}, "mean_difference": -31.0, "mean_absolute_difference_as_percent_of_the_mean_size": 1.7, "mean_absolute_difference_in_changes_between_members_as_percent_of_their_mean_size": 5.4}, "RPBE against r²SCAN": {"on_each_member's_sign": {"agree": 2, "disagree": 0}, "on_each_pair's_order": {"agree": 1, "disagree": 0}, "mean_difference": -30.5, "mean_absolute_difference_as_percent_of_the_mean_size": 1.7, "mean_absolute_difference_in_changes_between_members_as_percent_of_their_mean_size": 0.3}}}]}